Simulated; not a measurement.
{"formula": "Li6IrO6", "space_group": "R-3", "property": "effective masses", "method": {"name": "r²SCAN without spin–orbit coupling or phonons, as the bare bands' conductivity masses, averaged over each edge's carriers at 300 K", "program": "The DFT code and BoltzTraP2 26.3.1"}, "notes": ["A carrier's mass is the harmonic mean over directions.", "The distance to the next band is the least at one k-point, among the states within 0.1 eV of the edge.", "Spin–orbit coupling on its heavy atoms can change the masses markedly.", "The moments are held in their order, which a real crystal may have lost at 300 K. Another order, even of nearly the same energy, can halve or double a heavy mass.", "The remaining notes are on the crystal's structure and ground state.", "With spin–orbit coupling a gap in r²SCAN is usually too narrow, so it needn't be nearer the real one than the gap without.", "The magnetic orders were compared without spin–orbit coupling, which is strong on Ir, and can change which is lowest.", "r²SCAN can choose the wrong magnetic order, or give one to a crystal that really has none."], "caution": "Some of these results are doubtful; see the notes after them.", "values": {"electron_mass_mₑ": 5.8, "electron_masses_by_direction_mₑ": {"in the ab plane": 7.1, "along c": 4.2}, "electron_density_of_states_mass_mₑ": 10, "effective_density_of_conduction_states_at_300_K_per_cm3": 8.2e+20, "distance_to_the_next_conduction_band_of_its_spin_eV": 0.02, "hole_mass_mₑ": 4.2, "hole_masses_by_direction_mₑ": {"in the ab plane": 4.2, "along c": 4.2}, "hole_density_of_states_mass_mₑ": 8.9, "effective_density_of_valence_states_at_300_K_per_cm3": 6.6e+20, "distance_to_the_next_valence_band_of_its_spin_eV": 0.0}, "structure": {"cell": {"a": 7.778, "c": 6.895}, "sites": [["Li", "18f", 0.0383, 0.2639, 0.6771], ["Ir", "3a", 0, 0, 0], ["O", "18f", 0.0554, 0.2243, 0.1642]], "relaxed_in": "r²SCAN", "starting_structure": "a guess, made by putting other elements into another crystal's structure, and relaxing or resizing it with learned potentials"}, "ground_state": {"method": "r²SCAN", "program": "dft", "energy_above_hull_meV_per_atom": 0, "magnetic_order": "antiferromagnetic"}, "notes_on_the_results": {"notes": ["The gap of these bands, 1.06 eV, is well under HSE06's, 2.27, so their edges may be other states than the real ones, or have other shapes.", "The magnetic cell is twice as large as the crystal's primitive cell. That folds the bands, so the next band can be the same one, brought from another wavevector.", "The remaining notes are on the crystal's structure and ground state.", "Without a U, the gap in r²SCAN of a compound with moments on an open d shell can be several times too narrow."], "on_the_method": {"known_error": "We have no test on magnets or on bands as narrow as its electrons' and holes', whose masses depend strongly on the functional, and whose real carriers often hop as small polarons."}}, "run_times": {"this_property": ["r²SCAN single point with band energies, 5 runs (26 atoms, 162 k-points, spin-polarised): from 7 s (bands at 44 k-points) to 61 s (bands at 320 k-points) on 16 vCPUs, summing to 2.9 min.", "BoltzTraP2, band interpolation and Boltzmann transport (26 atoms, 12 bands, 297 irreducible k-points): 10 s on 4 vCPUs (AMD EPYC).", "Together these used 47 vCPU-minutes."]}}